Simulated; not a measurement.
{"material": "P-4m2 InGaP₂(112) [zincblende (110)] on F-43m ScPtSb(110)", "family": "junctions of semiconductors and insulators", "design": {"substrate": "ScPtSb", "film": "InGaP2", "fit": 1}, "method": "One abrupt interface between two stoichiometric slabs in vacuum, at 0 K, with the film strained to the substrate. Indices are on the axes of each space group's standard setting. Each crystal was relaxed beforehand in r²SCAN+rVV10 in VASP. The learned potential PET-MAD ranked its faces and endings, and with D3 chose the arrangement, and but for magnetic metals and some other magnets set the film's thinning and inner displacements and each slab's far face, which DFT holds as they are. r²SCAN+rVV10 in our DFT code (PAW, 480 eV, dipole correction) relaxed up to 6 Å on each side of the interface, and the same atoms of each slab alone, for up to three pairs of endings. The values are those of the pair with the highest work of separation less the cost of its two cuts, which is the potential's less what the bare slabs gain in DFT. Band edges are those of the unstrained bulk crystals in HSE06, plus any spin–orbit shift from r²SCAN in VASP, lined up by the atoms' potentials in each slab's middle, and followed to the interface along any field there.", "check_against_measurements": {"summary": "The valence offsets were compared with published measurements on 103 pairs, whatever face was measured, and the conduction offsets on 40, many of them derived from measured gaps. They were 0.91 and 0.93 eV off (root mean square). Half of the valence offsets were within 0.38 eV, but 19 missed by over 1 eV, and the worst by 3.9 eV. Sorted afterwards, those with a face that is said to be made neutral by a partly filled plane, or with a warning of a field, did no better than predicting no change, and those with a gap of over 6 eV were about 1.2 eV off. The work and the dipole are unchecked. About a fifth of the library was added after this comparison: most of its magnets, ordered alloys and semimetals, every crystal of over 24 atoms, and those with Pr, Nd or a noble gas.", "properties": {"valence offset": {"bar": "missed, with a mean error in a change of 0.92 eV, against a bar of 0.35 and 1.76 for predicting no change", "least_change_taken_as_resolved": "0.95 eV"}, "conduction offset": {"bar": "missed, with a mean error in a change of 0.70 eV, against a bar of 0.35 and 1.42 for predicting no change", "least_change_taken_as_resolved": "0.95 eV"}}}, "known_limit": "Our DFT code often warns that a k-mesh, which is shifted off Γ, lacks the crystal's symmetry. For 107 bulk crystals with that warning, the HSE06 gaps were within 0.1 eV of VASP's. Its effect on the slabs is untested.", "warnings": ["InGaP₂ is a small ordered cell, which stands for a crystal whose mixed atoms are usually disordered. Its gap and band edges may differ from a random one's by a few tenths of an eV.", "Nothing tests how far the two crystals would react in time, or whether this interface could be grown. Other faces, endings or oxygen contents can give very different values."], "substrate": {"formula": "ScPtSb", "space_group": "F-43m", "lattice_lengths_A": [6.338, 6.338, 6.338], "face": "(110)", "cells_in_the_ending": 1, "outer_planes_before_relaxing": "ScPtSb, ScPtSb at 2.2 Å", "on_the_relaxed_bare_face": "each element's outermost atom lies at a depth of 0.0 Å for Sb, 0.3 Å for Sc and 0.4 Å for Pt", "hse06_gap_eV": 0.78, "r2scan_rvv10_gap_without_spin_orbit_coupling_eV": 0.75, "spin_orbit_coupling_included": true, "bare_ionisation_energy_eV": 4.0, "bare_electron_affinity_eV": 3.23}, "film": {"formula": "InGaP2", "space_group": "P-4m2", "lattice_lengths_A": [3.985, 3.985, 5.709], "face": "(112)", "cells_in_the_ending": 1, "outer_planes_before_relaxing": "InGaP₂, InGaP₂ at 2.1 Å", "on_the_relaxed_bare_face": "each element's outermost atom lies at a depth of 0.0 Å for P, 0.7 Å for In and 0.8 Å for Ga", "note": "The lattice lengths are the unstrained crystal's, and the bare levels the strained film's.", "hse06_gap_eV": 1.78, "r2scan_rvv10_gap_without_spin_orbit_coupling_eV": 1.39, "spin_orbit_coupling_included": true, "bare_ionisation_energy_eV": 5.48, "bare_electron_affinity_eV": 3.7}, "fit": "2 cells of InGaP₂(112) on 3 of ScPtSb(110), with [11-1] along [1-1-2], in 85.2 Å² and 178 atoms; the film is strained by −2.6% and −3.2% in the plane and +2.1% along its normal", "values": {"valence_offset_eV": -1.09, "conduction_offset_eV": -0.08, "work_of_separation_J_per_m2": 1.32, "shortest_distance_across_A": 2.42, "interface_dipole_eV": 0.39, "alignment": "between types I and II, as the two conduction edges are nearly level"}, "standard_errors": {}, "definitions": {"valence_offset_eV": "The film's valence edge less the substrate's.", "conduction_offset_eV": "The film's conduction edge less the substrate's.", "work_of_separation_J_per_m2": "The energy to part the interface into two relaxed slabs, with the film still strained.", "shortest_distance_across_A": "The shortest distance between an atom of the substrate and one of the film.", "interface_dipole_eV": "How far joining raises the film's levels against the substrate's, from where a common vacuum level puts them."}, "search": ["the learned potential PET-MAD, with D3's dispersion, relaxed 32 placings, and has a work of separation of 1.37 J/m² for this one", "ScPtSb ends, before relaxing and in one cell of its face, in ScPtSb, ScPtSb at 2.2 Å", "InGaP₂ ends, before relaxing and in one cell of its face, in InGaP₂, InGaP₂ at 2.1 Å", "InGaP₂'s indices are on its ordered cell's axes, and its (112) is the (110) face of its parent zincblende"], "other_endings": [], "bonding": "shortest distance across 2.42 Å (P–Pt, the film's atom first); contacts within 1.17 times their covalent radii and 0.7 Å of both atoms' shortest: P–Pt 2.3 per nm² at 2.42–2.51 Å, Ga–Pt 1.2 per nm² at 2.54 Å, P–Sc 4.7 per nm² at 2.58–3.18 Å, P–Sb 1.2 per nm² at 2.64 Å, In–Pt 1.2 per nm² at 2.66 Å, Ga–Sb 1.2 per nm² at 2.91 Å, In–Sb 2.3 per nm² at 2.93–3.21 Å, Ga–Sc 1.2 per nm² at 3.00 Å, In–Sc 2.3 per nm² at 3.05–3.06 Å", "structure": {"cell_A": [[4.482, 6.338, 0.0], [-8.964, 6.338, 0.0], [0.0, 0.0, 57.6]], "symbols": "Sc Pt Sb Sc Pt Sb Sc Pt Sb Sc Pt Sb Sc Pt Sb Sc Pt Sb Sc Pt Sb Sc Pt Sb Sc Pt Sb Sc Pt Sb Sc Pt Sb Sc Pt Sb Sc Pt Sb Sc Pt Sb Sc Pt Sb Sc Pt Sb Sc Pt Sb Sc Pt Sb Sc Pt Sb Sc Pt Sb Sc Pt Sb Sc Pt Sb Sc Pt Sb Sc Pt Sb Sc Pt Sb Sc Pt Sb Sc Pt Sb Sc Pt Sb Sc Pt Sb Sc Pt Sb P In Ga P P In Ga P P In Ga P P In Ga P P In Ga P P In Ga P P In Ga P P In Ga P P In Ga P P In Ga P P In Ga P P In Ga P P In Ga P P In Ga P P In Ga P P In Ga P P In Ga P P In Ga P P In Ga P P In Ga P P In Ga P P In Ga P", "substrate_atoms": 90, "positions_from_the_learned_potential_A": [[-2.24, 9.42, 7.38], [-4.48, 7.84, 7.47], [-2.24, 6.24, 7.1], [-4.48, 6.32, 9.52], [-2.24, 11.08, 9.53], [-4.48, 9.52, 9.53], [-2.24, 9.51, 11.77], [-4.48, 7.92, 11.77], [-2.24, 6.34, 11.77], [-4.48, 6.34, 14.01], [-2.24, 11.09, 14.01], [-4.48, 9.51, 14.01], [-2.24, 9.51, 16.25], [-4.48, 7.92, 16.25], [-2.24, 6.34, 16.25], [-4.48, 6.34, 18.49], [-2.24, 11.09, 18.49], [-4.48, 9.51, 18.49], [-2.24, 9.51, 20.73], [-4.48, 7.92, 20.73], [-2.24, 6.34, 20.73], [-4.48, 6.34, 22.94], [-2.25, 11.09, 22.93], [-4.5, 9.52, 22.95], [-2.26, 9.48, 25.11], [-4.5, 7.94, 25.17], [-2.27, 6.33, 25.19], [-4.56, 6.44, 27.42], [-6.68, 4.79, 27.25], [-4.35, 9.47, 27.47], [-6.72, 9.42, 7.38], [0.0, 1.5, 7.47], [-6.72, 6.24, 7.1], [-4.48, 12.66, 9.52], [2.24, 4.74, 9.53], [0.0, 3.18, 9.53], [2.24, 3.17, 11.77], [0.0, 1.58, 11.77], [-6.72, 6.34, 11.77], [0.0, 0.0, 14.01], [2.24, 4.75, 14.01], [-0.0, 3.17, 14.01], [2.24, 3.17, 16.25], [-0.0, 1.58, 16.25], [-6.72, 6.34, 16.25], [0.0, 0.0, 18.49], [2.24, 4.75, 18.49], [-0.0, 3.17, 18.49], [2.24, 3.17, 20.73], [-0.0, 1.58, 20.73], [-6.72, 6.34, 20.73], [-0.01, 0.01, 22.98], [2.24, 4.76, 23.0], [0.01, 3.17, 22.97], [2.24, 3.21, 25.29], [0.0, 1.61, 25.24], [-6.72, 6.38, 25.14], [-8.74, 6.38, 27.56], [2.17, 4.82, 27.56], [-0.17, 3.27, 27.41], [-2.24, 3.08, 7.38], [0.0, 7.84, 7.47], [2.24, 6.24, 7.1], [0.0, 6.32, 9.52], [-2.24, 4.74, 9.53], [-4.48, 3.18, 9.53], [-2.24, 3.17, 11.77], [-0.0, 7.92, 11.77], [2.24, 6.34, 11.77], [-0.0, 6.34, 14.01], [-2.24, 4.75, 14.01], [0.0, 9.51, 14.01], [-2.24, 3.17, 16.25], [-0.0, 7.92, 16.25], [2.24, 6.34, 16.25], [-0.0, 6.34, 18.49], [-2.24, 4.75, 18.49], [0.0, 9.51, 18.49], [-2.24, 3.17, 20.73], [-0.0, 7.92, 20.73], [2.24, 6.34, 20.73], [0.01, 6.31, 22.96], [-2.25, 4.74, 22.95], [-0.0, 9.49, 22.97], [-2.24, 3.15, 25.16], [0.0, 7.83, 25.21], [2.28, 6.31, 25.29], [-0.12, 6.41, 27.58], [-2.34, 4.86, 27.43], [-4.5, 3.22, 27.22], [-0.62, 8.79, 50.5], [1.73, 4.58, 49.79], [-0.41, 1.43, 49.73], [-2.79, 5.33, 50.3], [-1.81, 2.46, 48.19], [0.32, 8.0, 48.24], [-1.89, 4.8, 48.16], [0.33, 5.51, 47.98], [-2.95, 5.61, 46.18], [-0.81, 1.61, 46.05], [1.49, 4.78, 46.04], [-0.76, 8.64, 46.01], [0.39, 5.61, 44.12], [-1.95, 4.79, 44.03], [0.33, 7.94, 44.03], [-1.93, 2.31, 43.93], [-0.74, 8.76, 42.08], [1.4, 4.77, 41.98], [-0.81, 1.58, 41.98], [-3.07, 5.46, 41.89], [-1.88, 2.4, 40.03], [0.26, 7.92, 39.94], [-1.94, 4.73, 39.93], [0.28, 5.44, 39.84], [-3.01, 5.54, 37.98], [-0.87, 1.56, 37.89], [1.4, 4.71, 37.89], [-0.85, 8.58, 37.79], [0.33, 5.52, 35.94], [-2.01, 4.71, 35.84], [0.27, 7.86, 35.84], [-1.99, 2.23, 35.75], [-0.71, 8.59, 33.84], [1.28, 4.7, 33.77], [-0.85, 1.52, 33.82], [-3.14, 5.45, 33.7], [-1.94, 2.48, 31.91], [0.31, 7.78, 31.63], [-2.12, 4.8, 31.68], [0.18, 5.28, 31.53], [-3.13, 5.54, 29.6], [-0.67, 1.81, 29.94], [1.52, 4.15, 29.9], [-0.82, 8.37, 29.43], [3.86, 5.62, 50.5], [-2.75, 7.75, 49.79], [-4.89, 4.6, 49.73], [-7.27, 8.5, 50.3], [-6.29, 5.63, 48.19], [-4.16, 11.16, 48.24], [-6.37, 7.97, 48.16], [-4.16, 8.68, 47.98], [1.53, 2.44, 46.18], [-5.3, 4.78, 46.05], [-3.0, 7.95, 46.04], [3.72, 5.47, 46.01], [-4.09, 8.78, 44.12], [-6.43, 7.96, 44.03], [-4.15, 11.11, 44.03], [-6.41, 5.48, 43.93], [3.74, 5.59, 42.08], [-3.08, 7.94, 41.98], [-5.29, 4.75, 41.98], [1.42, 2.29, 41.89], [-6.36, 5.57, 40.03], [-4.22, 11.09, 39.94], [-6.42, 7.9, 39.93], [-4.2, 8.61, 39.84], [1.47, 2.38, 37.98], [-5.36, 4.73, 37.89], [-3.08, 7.88, 37.89], [3.63, 5.42, 37.79], [-4.15, 8.69, 35.94], [-6.49, 7.87, 35.84], [-4.21, 11.02, 35.84], [-6.47, 5.4, 35.75], [3.63, 5.52, 33.88], [-3.1, 7.93, 33.81], [-5.29, 4.57, 33.88], [1.37, 2.22, 33.71], [-6.42, 5.37, 32.02], [-4.35, 11.08, 31.7], [-6.38, 7.68, 31.89], [-4.21, 8.59, 31.67], [-7.13, 8.17, 29.8], [-5.72, 4.76, 29.73], [-3.2, 7.94, 29.64], [3.36, 5.66, 29.63]], "relaxed_positions_A": [[-2.24, 9.42, 7.38], [-4.48, 7.84, 7.47], [-2.24, 6.24, 7.1], [-4.48, 6.32, 9.52], [-2.24, 11.08, 9.53], [-4.48, 9.52, 9.53], [-2.24, 9.51, 11.77], [-4.48, 7.92, 11.77], [-2.24, 6.34, 11.77], [-4.48, 6.34, 14.01], [-2.24, 11.09, 14.01], [-4.48, 9.51, 14.01], [-2.24, 9.51, 16.25], [-4.48, 7.92, 16.25], [-2.24, 6.34, 16.25], [-4.48, 6.34, 18.49], [-2.24, 11.09, 18.49], [-4.48, 9.51, 18.49], [-2.24, 9.51, 20.73], [-4.48, 7.92, 20.73], [-2.24, 6.34, 20.73], [-4.48, 6.34, 22.95], [-2.24, 11.09, 22.93], [-4.49, 9.52, 22.95], [-2.26, 9.48, 25.13], [-4.5, 7.94, 25.17], [-2.26, 6.34, 25.18], [-4.56, 6.45, 27.44], [-6.68, 4.81, 27.26], [-4.34, 9.48, 27.46], [-6.72, 9.42, 7.38], [0.0, 1.5, 7.47], [-6.72, 6.24, 7.1], [-4.48, 12.66, 9.52], [2.24, 4.74, 9.53], [0.0, 3.18, 9.53], [2.24, 3.17, 11.77], [0.0, 1.58, 11.77], [-6.72, 6.34, 11.77], [0.0, 0.0, 14.01], [2.24, 4.75, 14.01], [0.0, 3.17, 14.01], [2.24, 3.17, 16.25], [0.0, 1.58, 16.25], [-6.72, 6.34, 16.25], [0.0, 0.0, 18.49], [2.24, 4.75, 18.49], [0.0, 3.17, 18.49], [2.24, 3.17, 20.73], [0.0, 1.58, 20.73], [-6.72, 6.34, 20.73], [-0.01, 0.01, 22.99], [2.25, 4.76, 23.01], [0.02, 3.17, 22.98], [2.26, 3.2, 25.31], [0.02, 1.6, 25.22], [-6.72, 6.37, 25.14], [-8.69, 6.42, 27.61], [2.14, 4.84, 27.56], [-0.18, 3.26, 27.41], [-2.24, 3.08, 7.38], [0.0, 7.84, 7.47], [2.24, 6.24, 7.1], [0.0, 6.32, 9.52], [-2.24, 4.74, 9.53], [-4.48, 3.18, 9.53], [-2.24, 3.17, 11.77], [0.0, 7.92, 11.77], [2.24, 6.34, 11.77], [0.0, 6.34, 14.01], [-2.24, 4.75, 14.01], [0.0, 9.51, 14.01], [-2.24, 3.17, 16.25], [0.0, 7.92, 16.25], [2.24, 6.34, 16.25], [0.0, 6.34, 18.49], [-2.24, 4.75, 18.49], [0.0, 9.51, 18.49], [-2.24, 3.17, 20.73], [0.0, 7.92, 20.73], [2.24, 6.34, 20.73], [0.01, 6.32, 22.97], [-2.24, 4.74, 22.95], [0.0, 9.49, 22.96], [-2.23, 3.16, 25.17], [0.01, 7.85, 25.19], [2.28, 6.33, 25.3], [-0.12, 6.4, 27.56], [-2.33, 4.89, 27.41], [-4.49, 3.24, 27.22], [-0.63, 8.8, 50.52], [1.73, 4.59, 49.81], [-0.41, 1.45, 49.76], [-2.8, 5.34, 50.33], [-1.81, 2.47, 48.22], [0.31, 8.01, 48.27], [-1.9, 4.81, 48.19], [0.32, 5.53, 48.0], [-2.96, 5.62, 46.21], [-0.82, 1.63, 46.07], [1.48, 4.79, 46.06], [-0.77, 8.65, 46.04], [0.38, 5.62, 44.15], [-1.96, 4.8, 44.06], [0.32, 7.95, 44.05], [-1.94, 2.32, 43.96], [-0.75, 8.77, 42.1], [1.39, 4.78, 42.01], [-0.82, 1.59, 42.0], [-3.07, 5.47, 41.91], [-1.89, 2.41, 40.05], [0.25, 7.93, 39.96], [-1.95, 4.74, 39.96], [0.27, 5.45, 39.86], [-3.02, 5.56, 38.01], [-0.88, 1.57, 37.92], [1.4, 4.72, 37.91], [-0.86, 8.6, 37.82], [0.33, 5.54, 35.96], [-2.02, 4.72, 35.87], [0.26, 7.87, 35.86], [-2.0, 2.24, 35.77], [-0.71, 8.59, 33.85], [1.28, 4.71, 33.79], [-0.86, 1.53, 33.83], [-3.16, 5.46, 33.73], [-1.96, 2.51, 31.93], [0.31, 7.78, 31.62], [-2.14, 4.83, 31.7], [0.16, 5.28, 31.57], [-3.13, 5.55, 29.6], [-0.73, 1.84, 29.91], [1.47, 4.14, 29.9], [-0.82, 8.35, 29.4], [3.85, 5.63, 50.52], [-2.76, 7.76, 49.81], [-4.89, 4.62, 49.76], [-7.28, 8.51, 50.33], [-6.3, 5.64, 48.22], [-4.17, 11.18, 48.27], [-6.38, 7.98, 48.19], [-4.16, 8.7, 48.0], [1.52, 2.45, 46.21], [-5.3, 4.79, 46.07], [-3.0, 7.96, 46.06], [3.71, 5.48, 46.04], [-4.1, 8.79, 44.15], [-6.44, 7.97, 44.06], [-4.16, 11.12, 44.05], [-6.42, 5.49, 43.96], [3.73, 5.6, 42.1], [-3.09, 7.95, 42.01], [-5.3, 4.76, 42.0], [1.41, 2.3, 41.91], [-6.37, 5.58, 40.05], [-4.23, 11.1, 39.96], [-6.43, 7.91, 39.96], [-4.21, 8.62, 39.86], [1.46, 2.39, 38.01], [-5.36, 4.74, 37.92], [-3.09, 7.89, 37.91], [3.62, 5.43, 37.82], [-4.16, 8.7, 35.96], [-6.5, 7.89, 35.87], [-4.22, 11.04, 35.86], [-6.48, 5.41, 35.77], [3.64, 5.54, 33.89], [-3.1, 7.95, 33.82], [-5.32, 4.57, 33.89], [1.37, 2.22, 33.73], [-6.45, 5.36, 32.04], [-4.39, 11.1, 31.67], [-6.38, 7.67, 31.9], [-4.23, 8.61, 31.69], [-7.16, 8.15, 29.8], [-5.71, 4.8, 29.74], [-3.19, 7.95, 29.65], [3.3, 5.69, 29.62]], "largest_force_eV_per_A": 0.018}, "run_times": ["structure search with the learned potential PET-MAD and D3 (178 atoms): 256 s on 16 vCPUs (AMD EPYC).", "r²SCAN+rVV10 potentials and edges of a bulk crystal in our DFT code, 2 runs (3 to 4 atoms): 5 s each on 16 vCPUs (AMD EPYC).", "HSE06 band edges of a bulk crystal in our DFT code, 2 runs (3 to 4 atoms): 8 to 10 s each on 16 vCPUs (AMD EPYC).", "r²SCAN+rVV10 relaxation of a slab in our DFT code, 3 runs (88 to 178 atoms): 65 to 1,006 s each on 16 vCPUs (AMD EPYC, Intel Xeon).", "r²SCAN+rVV10 single point of a slab in our DFT code, 3 runs (88 to 178 atoms): 68 to 272 s each on 16 vCPUs (AMD EPYC, Intel Xeon)."]}